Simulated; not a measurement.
{"formula": "Pt6Cu5Si", "space_group": "Immm", "property": "orbital make-up of the electronic states", "method": {"name": "r²SCAN, with Löwdin's projections of the states", "program": "our DFT code", "known_error": "In our tests on 61 crystals, our DFT code and VASP agreed within 0.05 eV on a centre and 1 point on a share nine times in ten, but another choice of orbitals often changes a share by 10 to 60% of itself, and typically moves a centre by 0.1 eV, or by 0.3 for an early metal's d and 0.7 for a metal's p."}, "notes": ["Our DFT code projects the states on free atoms' orbitals, made orthogonal by Löwdin's method, and our own script averages over energy, so counts and shares are approximate.", "A shell's centre is the mean energy of the middle 80% of its filled states, over all its element's atoms, and its marks are the means around their 10% and 90% points. Its count includes its share of the bonds, so a formally empty shell has one too.", "Energies are from the Fermi level, and states are counted down to −12 eV, or −17 for Si 3p. A shell may have gaps between its marks, so its centre is a mean and needn't be a level. Weight in a distant band can pull a mark far out, and the centre too.", "Densities of states are of both spins, and are converged to about 5%, except beside narrow peaks and in dips. Those at the Fermi level are averaged over about 0.1 eV, so beside a steep edge they take in its tail.", "The rest of the states lies in shells that aren't named, such as most elements' outer s, or in no orbital, as between the atoms. Most metals' empty p shells aren't projected on, so their neighbours' counts and shares take in part of that weight.", "These states are calculated without spin–orbit coupling, which would split Pt 5d."], "caution": "The crystal's structure or ground state is in some doubt; see the notes after the results.", "structure": {"cell": {"a": 4.005, "b": 6.815, "c": 11.821}, "sites": [["Pt", "4g", 0, 0.2776, 0], ["Pt", "8l", 0, 0.2349, 0.3367], ["Cu", "2b", 0, 0.5, 0.5], ["Cu", "4i", 0, 0, 0.1572], ["Cu", "4j", 0.5, 0, 0.3156], ["Si", "2c", 0.5, 0.5, 0]], "relaxed_in": "r²SCAN", "starting_structure": "a guess, made by putting other elements into another crystal's structure, and relaxing or resizing it with learned potentials"}, "values": {"filled_shells": {"Pt 5d": {"electrons_per_atom": 9.1, "centre_eV": -3.38, "lower_mark_eV": -5.8, "upper_mark_eV": -0.9}, "Cu 3d": {"electrons_per_atom": 9.7, "centre_eV": -2.36, "lower_mark_eV": -4.3, "upper_mark_eV": -1.0}, "Si 3p": {"electrons_per_atom": 2.8, "centre_eV": -5.55, "lower_mark_eV": -7.8, "upper_mark_eV": -1.6}}, "states_at_the_fermi_level_per_eV_per_atom": 0.35, "mean_states_per_eV_per_atom_in_ranges_from_the_fermi_level": {"−1.5 to 0 eV": 1.37, "−0.3 to 0 eV": 0.44, "0 to 0.3 eV": 0.33, "0 to 1.5 eV": 0.25}, "shares_at_the_fermi_level_percent": {"Pt 5d": 47, "Cu 3d": 23, "Si 3p": 5, "the rest": 25}, "states_at_the_fermi_level_per_eV_per_atom_of_its_element": {"Pt 5d": 0.33, "Cu 3d": 0.19, "Si 3p": 0.22}}, "ground_state": {"method": "r²SCAN", "program": "our DFT code", "energy_above_hull_meV_per_atom": 0, "magnetic_order": "none"}, "notes_on_the_results": {"notes": ["Within 1.5 eV of the Fermi level the density of states, per eV and atom and averaged over about 0.1 eV, is highest (2.23) at −1.40 eV. Within 1.5 eV of the Fermi level it is lowest (0.21) at +0.75 eV.", "The remaining notes are on the crystal's structure and ground state.", "Learned potentials relaxed some other structures of this formula and put them higher, and DFT didn't calculate them, so one may still be lower."]}, "run_times": {"this_property": ["Our DFT code, r²SCAN single point with density of states (12 atoms, 9×9×9 k-mesh, 17×17×17 k-mesh for the density of states): 54 s on 16 vCPUs (AMD EPYC)."]}}